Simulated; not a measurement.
{"material": "Pnnm RuAs₂(101) on Fm-3m CoO(100)", "family": "junctions of semiconductors and insulators", "design": {"substrate": "CoO", "film": "RuAs2", "fit": 1}, "method": "One abrupt interface between two stoichiometric slabs in vacuum, at 0 K, with the film strained to the substrate. Indices are on the axes of each space group's standard setting. Each crystal was relaxed beforehand in r²SCAN+rVV10 in VASP. The learned potential PET-MAD ranked its faces and endings, and with D3 chose the arrangement, and but for magnetic metals and some other magnets set the film's thinning and inner displacements and each slab's far face, which DFT holds as they are. r²SCAN+rVV10 in our DFT code (PAW, 480 eV, dipole correction) relaxed up to 6 Å on each side of the interface, and the same atoms of each slab alone, for up to three pairs of endings. The values are those of the pair with the highest work of separation less the cost of its two cuts, which is the potential's less what the bare slabs gain in DFT. Band edges are those of the unstrained bulk crystals in HSE06, plus any spin–orbit shift from r²SCAN in VASP, lined up by the atoms' potentials in each slab's middle, and followed to the interface along any field there.", "check_against_measurements": {"summary": "The valence offsets were compared with published measurements on 103 pairs, whatever face was measured, and the conduction offsets on 40, many of them derived from measured gaps. They were 0.91 and 0.93 eV off (root mean square). Half of the valence offsets were within 0.38 eV, but 19 missed by over 1 eV, and the worst by 3.9 eV. Sorted afterwards, those with a face that is said to be made neutral by a partly filled plane, or with a warning of a field, did no better than predicting no change, and those with a gap of over 6 eV were about 1.2 eV off. The work and the dipole are unchecked. About a fifth of the library was added after this comparison: most of its magnets, ordered alloys and semimetals, every crystal of over 24 atoms, and those with Pr, Nd or a noble gas.", "properties": {"valence offset": {"bar": "missed, with a mean error in a change of 0.92 eV, against a bar of 0.35 and 1.76 for predicting no change", "least_change_taken_as_resolved": "0.95 eV"}, "conduction offset": {"bar": "missed, with a mean error in a change of 0.70 eV, against a bar of 0.35 and 1.42 for predicting no change", "least_change_taken_as_resolved": "0.95 eV"}}}, "known_limit": "Our DFT code often warns that a k-mesh, which is shifted off Γ, lacks the crystal's symmetry. For 107 bulk crystals with that warning, the HSE06 gaps were within 0.1 eV of VASP's. Its effect on the slabs is untested.", "warnings": ["HSE06 can miss a magnet's gap by over 1 eV. It makes those of iron(III)'s and chromium(III)'s oxides too wide, and those of manganese(II)'s compounds too narrow.", "Nothing tests whether the two crystals would react, or whether this interface could be grown. Other faces, endings or oxygen contents can give very different values."], "caution": "Some of these results are doubtful; see the notes after them.", "substrate": {"formula": "CoO", "space_group": "Fm-3m", "lattice_lengths_A": [4.215, 4.215, 4.215], "face": "(100)", "cells_in_the_ending": 1, "outer_planes_before_relaxing": "Co₂O₂, Co₂O₂ at 2.1 Å", "hse06_gap_eV": 3.61, "r2scan_rvv10_gap_without_spin_orbit_coupling_eV": 0.82, "spin_orbit_coupling_included": false, "bare_ionisation_energy_eV": 5.28, "bare_electron_affinity_eV": 1.66}, "film": {"formula": "RuAs2", "space_group": "Pnnm", "lattice_lengths_A": [5.427, 6.193, 2.992], "face": "(101)", "cells_in_the_ending": 1, "outer_planes_before_relaxing": "As₂, Ru₂ at 0.4 Å, As₂ at 0.9 Å, As₂ at 2.6 Å", "note": "The lattice lengths are the unstrained crystal's, and the bare levels the strained film's.", "hse06_gap_eV": 1.0, "r2scan_rvv10_gap_without_spin_orbit_coupling_eV": 0.62, "spin_orbit_coupling_included": true, "bare_ionisation_energy_eV": 5.25, "bare_electron_affinity_eV": 4.25}, "fit": "1 cell of RuAs₂(101) on 2 of CoO(100), with [010] along [01-1], in 35.5 Å² and 142 atoms; the film is strained by −3.8% and −3.8% in the plane and +1.3% along its normal", "values": {"valence_offset_eV": 0.95, "conduction_offset_eV": -1.67, "work_of_separation_J_per_m2": 1.23, "shortest_distance_across_A": 1.94, "interface_dipole_eV": 0.92, "alignment": "straddling (type I), with the lower conduction edge in RuAs₂ and the higher valence edge in RuAs₂"}, "standard_errors": {}, "definitions": {"valence_offset_eV": "The film's valence edge less the substrate's.", "conduction_offset_eV": "The film's conduction edge less the substrate's.", "work_of_separation_J_per_m2": "The energy to part the interface into two relaxed slabs, with the film still strained.", "shortest_distance_across_A": "The shortest distance between an atom of the substrate and one of the film.", "interface_dipole_eV": "How far joining raises the film's levels against the substrate's, from where a common vacuum level puts them."}, "search": ["the learned potential PET-MAD, with D3's dispersion, relaxed 32 placings, and has a work of separation of 0.87 J/m² for this one", "CoO ends, before relaxing and in one cell of its face, in Co₂O₂, Co₂O₂ at 2.1 Å", "RuAs₂ ends, before relaxing and in one cell of its face, in As₂, Ru₂ at 0.4 Å, As₂ at 0.9 Å, As₂ at 2.6 Å", "the potential has no spin, and was given Mg in place of Co"], "other_endings": [], "bonding": "shortest distance across 1.94 Å (As–O, the film's atom first); contacts within 1.17 times their covalent radii and 0.7 Å of both atoms' shortest: As–O 2.8 per nm² at 1.94 Å, As–Co 5.6 per nm² at 2.43–2.66 Å, Ru–Co 5.6 per nm² at 2.91–2.95 Å", "magnetism": ["bulk CoO is antiferromagnetic, with 2.6 µB on Co, which came lowest from 3 collinear starts in VASP's r²SCAN before it was relaxed; longer and non-collinear orders weren't tried, and the real crystal's may differ", "in our DFT code's spheres, which differ from VASP's, its magnetic atoms nearest the interface have 2.3 to 2.4 µB on Co, against 2.5 µB on Co at the bare face; inside the slab they have 2.5 µB on Co", "CoO's cells are counted as magnetic ones, and its slab's moments needn't cancel", "with spins started as in the bulk, the joined cell has −0.4 µB, and its parts 0.0"], "moments_of_the_structures_atoms_bohr_magnetons": [2.48, 0.04, -2.48, -0.04, 2.5, -0.02, -2.5, 0.02, 2.48, 0.0, -2.48, -0.0, 2.49, -0.0, -2.49, 0.0, 2.5, 0.0, -2.5, -0.0, 2.5, -0.0, -2.5, 0.0, 2.5, -0.0, -2.5, 0.0, 2.5, -0.0, -2.5, -0.0, 2.5, 0.0, -2.49, -0.0, 2.43, -0.01, -2.46, -0.0, 2.3, -0.04, -2.42, 0.01, 2.48, 0.04, -2.48, -0.04, 2.5, -0.02, -2.5, 0.02, 2.48, 0.0, -2.48, -0.0, 2.49, -0.0, -2.49, 0.0, 2.5, 0.0, -2.5, -0.0, 2.5, -0.0, -2.5, 0.0, 2.5, -0.0, -2.5, 0.0, 2.49, -0.0, -2.5, -0.0, 2.49, -0.01, -2.49, 0.0, 2.5, -0.0, -2.46, -0.0, 2.27, -0.02, -2.43, 0.02, -0.0, -0.0, -0.0, -0.0, -0.0, -0.0, -0.0, -0.0, -0.0, -0.0, -0.0, -0.0, -0.0, -0.0, -0.0, -0.0, -0.0, -0.0, -0.0, -0.0, -0.0, -0.0, -0.0, -0.0, -0.0, -0.0, 0.0, -0.0, -0.0, -0.0, -0.0, -0.0, 0.0, -0.0, -0.0, -0.0, -0.0, -0.0, -0.0, 0.0, -0.0, -0.0, 0.0, 0.0, 0.02, 0.0, 0.0, 0.0, -0.0, 0.01, 0.04, -0.0, -0.05, -0.0], "structure": {"cell_A": [[0.0, 5.957, 0.0], [-5.965, 0.0, 0.0], [0.0, 0.0, 60.48]], "symbols": "Co O Co O Co O Co O Co O Co O Co O Co O Co O Co O Co O Co O Co O Co O Co O Co O Co O Co O Co O Co O Co O Co O Co O Co O Co O Co O Co O Co O Co O Co O Co O Co O Co O Co O Co O Co O Co O Co O Co O Co O Co O Co O Co O Co O As As Ru Ru As As As As Ru Ru As As As As Ru Ru As As As As Ru Ru As As As As Ru Ru As As As As Ru Ru As As As As Ru Ru As As As As Ru Ru As As As As Ru Ru As As", "substrate_atoms": 88, "positions_from_the_learned_potential_A": [[-0.0, 2.95, 7.48], [-1.49, 4.44, 7.46], [-0.0, 5.93, 7.48], [-1.49, 1.46, 7.46], [-1.49, 4.44, 9.56], [-0.0, 5.93, 9.58], [-1.49, 1.46, 9.56], [-0.0, 2.95, 9.58], [-0.0, 5.93, 11.65], [-1.49, 1.46, 11.66], [-0.0, 2.95, 11.65], [-1.49, 4.44, 11.66], [-1.49, 1.46, 13.74], [-0.0, 2.95, 13.74], [-1.49, 4.44, 13.74], [-0.0, 5.93, 13.74], [-0.0, 2.96, 15.84], [-1.49, 4.45, 15.84], [-0.0, 5.93, 15.84], [-1.49, 1.47, 15.84], [-1.49, 4.45, 17.95], [-0.0, 5.94, 17.95], [-1.49, 1.47, 17.95], [-0.0, 2.96, 17.95], [0.0, 5.94, 20.06], [-1.49, 1.47, 20.06], [-0.0, 2.96, 20.06], [-1.49, 4.45, 20.06], [-1.49, 1.48, 22.17], [-0.0, 2.97, 22.17], [-1.49, 4.46, 22.17], [0.0, 5.95, 22.17], [-5.96, 2.97, 24.26], [-1.49, 4.46, 24.24], [-5.96, 5.94, 24.26], [-1.49, 1.48, 24.24], [-1.49, 4.45, 26.34], [-5.96, 5.94, 26.32], [-1.49, 1.49, 26.35], [-5.96, 2.97, 26.32], [-2.96, 5.95, 28.44], [-1.48, 1.5, 28.4], [-2.98, 2.96, 28.5], [-1.5, 4.46, 28.4], [-2.99, 2.95, 7.48], [-4.48, 4.44, 7.46], [-2.99, 5.93, 7.48], [-4.48, 1.46, 7.46], [-4.48, 4.44, 9.56], [-2.98, 5.93, 9.58], [-4.48, 1.46, 9.56], [-2.98, 2.95, 9.58], [-2.98, 5.93, 11.65], [-4.47, 1.46, 11.66], [-2.98, 2.95, 11.65], [-4.47, 4.44, 11.66], [-4.47, 1.46, 13.74], [-2.98, 2.95, 13.74], [-4.47, 4.44, 13.74], [-2.98, 5.93, 13.74], [-2.98, 2.96, 15.84], [-4.47, 4.45, 15.84], [-2.98, 5.93, 15.84], [-4.47, 1.47, 15.84], [-4.47, 4.45, 17.95], [-2.98, 5.94, 17.95], [-4.47, 1.47, 17.95], [-2.98, 2.96, 17.95], [-2.98, 5.94, 20.06], [-4.47, 1.47, 20.06], [-2.98, 2.96, 20.06], [-4.47, 4.45, 20.06], [-4.47, 1.48, 22.17], [-2.98, 2.97, 22.17], [-4.47, 4.46, 22.17], [-2.98, 5.95, 22.17], [-2.98, 2.97, 24.26], [-4.47, 4.46, 24.24], [-2.98, 5.95, 24.26], [-4.47, 1.48, 24.24], [-4.47, 4.45, 26.35], [-2.98, 5.95, 26.32], [-4.47, 1.48, 26.34], [-2.98, 2.96, 26.32], [-5.94, 5.94, 28.44], [-4.48, 1.47, 28.41], [-0.0, 2.97, 28.5], [-4.46, 4.44, 28.41], [-3.48, 3.68, 53.02], [-0.49, 2.3, 53.01], [-2.65, 1.56, 52.36], [-5.63, 4.43, 52.36], [-1.85, 5.28, 52.23], [-4.84, 0.71, 52.22], [-4.85, 3.69, 50.3], [-1.88, 2.31, 50.3], [-4.1, 1.5, 49.82], [-1.11, 4.49, 49.82], [-3.3, 5.29, 49.38], [-0.32, 0.71, 49.38], [-0.29, 3.7, 47.68], [-3.28, 2.3, 47.68], [-5.49, 1.5, 47.2], [-2.51, 4.48, 47.2], [-4.73, 5.28, 46.71], [-1.75, 0.72, 46.71], [-1.68, 3.7, 45.03], [-4.67, 2.3, 45.03], [-0.92, 1.5, 44.54], [-3.9, 4.48, 44.54], [-0.15, 5.28, 44.06], [-3.14, 0.72, 44.06], [-3.07, 3.7, 42.38], [-0.09, 2.3, 42.37], [-2.31, 1.5, 41.89], [-5.29, 4.48, 41.89], [-1.54, 5.28, 41.4], [-4.53, 0.72, 41.4], [-4.46, 3.7, 39.72], [-1.48, 2.3, 39.72], [-3.7, 1.5, 39.24], [-0.72, 4.48, 39.23], [-2.93, 5.28, 38.75], [-5.92, 0.72, 38.75], [-5.85, 3.7, 37.07], [-2.87, 2.3, 37.07], [-5.09, 1.5, 36.58], [-2.11, 4.48, 36.58], [-4.32, 5.28, 36.09], [-1.34, 0.72, 36.09], [-1.28, 3.69, 34.41], [-4.27, 2.3, 34.42], [-0.5, 1.52, 33.94], [-3.48, 4.47, 33.94], [-5.7, 5.27, 33.47], [-2.72, 0.72, 33.48], [-2.8, 3.64, 31.67], [-5.79, 2.34, 31.66], [-2.0, 1.44, 31.32], [-4.99, 4.55, 31.32], [-1.21, 5.25, 30.98], [-4.19, 0.74, 30.97]], "relaxed_positions_A": [[-0.0, 2.95, 7.48], [-1.49, 4.44, 7.46], [-0.0, 5.93, 7.48], [-1.49, 1.46, 7.46], [-1.49, 4.44, 9.56], [-0.0, 5.93, 9.58], [-1.49, 1.46, 9.56], [-0.0, 2.95, 9.58], [-0.0, 5.93, 11.65], [-1.49, 1.46, 11.66], [-0.0, 2.95, 11.65], [-1.49, 4.44, 11.66], [-1.49, 1.46, 13.74], [0.0, 2.95, 13.74], [-1.49, 4.44, 13.74], [0.0, 5.93, 13.74], [0.0, 2.96, 15.84], [-1.49, 4.45, 15.84], [0.0, 5.93, 15.84], [-1.49, 1.47, 15.84], [-1.49, 4.45, 17.95], [0.0, 5.94, 17.95], [-1.49, 1.47, 17.95], [0.0, 2.96, 17.95], [0.0, 5.94, 20.06], [-1.49, 1.47, 20.06], [0.0, 2.96, 20.06], [-1.49, 4.45, 20.06], [-1.49, 1.48, 22.17], [0.0, 2.97, 22.17], [-1.49, 4.46, 22.17], [0.0, 5.95, 22.17], [-5.94, 2.94, 24.28], [-1.49, 4.44, 24.28], [-5.95, 5.92, 24.29], [-1.49, 1.45, 24.28], [-1.49, 4.37, 26.31], [-5.93, 5.9, 26.42], [-1.49, 1.42, 26.35], [-5.9, 2.89, 26.38], [-2.8, 5.77, 28.58], [-1.47, 1.42, 28.34], [-2.94, 2.86, 28.59], [-1.49, 4.23, 28.26], [-2.99, 2.95, 7.48], [-4.48, 4.44, 7.46], [-2.99, 5.93, 7.48], [-4.48, 1.46, 7.46], [-4.48, 4.44, 9.56], [-2.98, 5.93, 9.58], [-4.48, 1.46, 9.56], [-2.98, 2.95, 9.58], [-2.98, 5.93, 11.65], [-4.47, 1.46, 11.66], [-2.98, 2.95, 11.65], [-4.47, 4.44, 11.66], [-4.47, 1.46, 13.74], [-2.98, 2.95, 13.74], [-4.47, 4.44, 13.74], [-2.98, 5.93, 13.74], [-2.98, 2.96, 15.84], [-4.47, 4.45, 15.84], [-2.98, 5.93, 15.84], [-4.47, 1.47, 15.84], [-4.47, 4.45, 17.95], [-2.98, 5.94, 17.95], [-4.47, 1.47, 17.95], [-2.98, 2.96, 17.95], [-2.98, 5.94, 20.06], [-4.47, 1.47, 20.06], [-2.98, 2.96, 20.06], [-4.47, 4.45, 20.06], [-4.47, 1.48, 22.17], [-2.98, 2.97, 22.17], [-4.47, 4.46, 22.17], [-2.98, 5.95, 22.17], [-3.0, 2.94, 24.28], [-4.47, 4.43, 24.28], [-2.99, 5.92, 24.29], [-4.47, 1.44, 24.25], [-4.47, 4.4, 26.45], [-3.01, 5.89, 26.44], [-4.47, 1.41, 26.4], [-3.04, 2.89, 26.38], [-6.05, 5.74, 28.57], [-4.49, 1.4, 28.72], [-0.03, 2.87, 28.59], [-4.46, 4.31, 28.61], [-3.49, 3.93, 52.83], [-0.51, 2.54, 52.82], [-2.66, 1.8, 52.17], [-5.64, 4.67, 52.18], [-1.87, 5.52, 52.05], [-4.85, 0.95, 52.03], [-4.87, 3.93, 50.12], [-1.89, 2.55, 50.12], [-4.11, 1.74, 49.63], [-1.13, 4.74, 49.63], [-3.32, 5.53, 49.19], [-0.34, 0.95, 49.19], [-0.31, 3.94, 47.49], [-3.29, 2.54, 47.49], [-5.51, 1.75, 47.01], [-2.52, 4.73, 47.01], [-4.74, 5.52, 46.52], [-1.76, 0.96, 46.52], [-1.7, 3.94, 44.84], [-4.68, 2.54, 44.84], [-0.93, 1.75, 44.35], [-3.91, 4.73, 44.35], [-0.17, 5.52, 43.87], [-3.15, 0.96, 43.87], [-3.09, 3.94, 42.19], [-0.11, 2.54, 42.19], [-2.32, 1.75, 41.7], [-5.3, 4.73, 41.7], [-1.56, 5.52, 41.21], [-4.54, 0.96, 41.21], [-4.48, 3.94, 39.53], [-1.5, 2.54, 39.53], [-3.71, 1.75, 39.05], [-0.73, 4.73, 39.05], [-2.95, 5.52, 38.56], [-5.93, 0.96, 38.56], [-5.87, 3.94, 36.88], [-2.89, 2.54, 36.88], [-5.1, 1.75, 36.39], [-2.12, 4.73, 36.39], [-4.34, 5.52, 35.91], [-1.35, 0.96, 35.91], [-1.29, 3.94, 34.22], [-4.27, 2.54, 34.24], [-0.51, 1.76, 33.73], [-3.51, 4.73, 33.73], [-5.72, 5.52, 33.23], [-2.75, 0.97, 33.27], [-2.77, 3.93, 31.51], [-5.78, 2.59, 31.49], [-2.01, 1.75, 31.16], [-4.95, 4.77, 31.08], [-1.22, 5.56, 30.71], [-4.2, 1.0, 30.6]], "largest_force_eV_per_A": 0.07}, "notes_on_the_results": {"warnings": ["The slab of RuAs₂ carries a field, by which its levels are put 0.27 eV lower at the interface than in its middle. The values are less sure for that.", "Alone, the slab of RuAs₂ has states deep in its gap, as a face that isn't fully reconstructed does. Its bare levels, the dipole and the work may therefore be far from a real surface's.", "The joined cell has next to no gap in r²SCAN, so the offsets depend on how the states there are filled.", "CoO's d shells can be filled in several ways of nearly equal energy, and no lower one was sought, in the bulk or in a slab. Its gap and the work are less sure for that."]}, "run_times": ["structure search with the learned potential PET-MAD and D3 (142 atoms): 243 s on 16 vCPUs (AMD EPYC).", "r²SCAN+rVV10 potentials and edges of a bulk crystal in our DFT code, 2 runs (4 to 6 atoms): 9 to 25 s each on 16 vCPUs (AMD EPYC).", "HSE06 band edges of a bulk crystal in our DFT code, 2 runs (4 to 6 atoms): 8 to 16 s each on 16 vCPUs (AMD EPYC, Intel Xeon).", "r²SCAN+rVV10 relaxation of a slab in our DFT code, 3 runs (142 atoms): 3,827 to 4,092 s each on 60 vCPUs (AMD EPYC).", "r²SCAN+rVV10 single point of a slab in our DFT code (142 atoms): 500 s on 60 vCPUs (AMD EPYC).", "r²SCAN+rVV10 relaxation of a slab in our DFT code, 2 runs (54 to 88 atoms): 466 to 900 s each on 16 vCPUs (Intel Xeon).", "r²SCAN+rVV10 single point of a slab in our DFT code, 2 runs (54 to 88 atoms): 39 to 284 s each on 16 vCPUs (AMD EPYC)."]}